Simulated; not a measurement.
{"formula": "Ti4GaSb", "space_group": "P4/mcc", "property": "magnetic ground state among collinear orders", "method": {"name": "r²SCAN", "program": "dft", "known_error": "On metals with no moment on V to Ni or in an f shell in our tests, it told rightly whether a magnet has a net moment or is an antiferromagnet in 4 of 7, gave moments to 7 of 18 that have no magnetic order, and made weak magnets' moments several times too large. Its competing phases and elements may have used any of our builds. Put on one zero, their energies agreed within 0.13 meV per atom in nine of ten, but about one magnetic run in fifty ended in another state."}, "notes": ["The moments are spins alone, and a site's is that within a sphere whose radius is about 0.4 of its atom's shortest bond.", "The values with spin–orbit coupling rest on a further run, with no atom moved and the spins started along c. All the others leave it out."], "caution": "Some of these results are doubtful; see the notes after them.", "values": {"magnetic_order": "antiferromagnetic", "kind_of_order_is_decided_in_this_method": true, "net_moment_μB_per_formula_unit": 0.0, "site_moments_μB": {"Ti": [0.56, -0.56]}, "with_spin_orbit": {"sizes_of_spin_moments_μB": {"Ti": 0.57}}, "without_it_on_the_same_k_points": {"sizes_of_spin_moments_μB": {"Ti": 0.57}}, "list_of_orders": [{"order": "the ground state's order (spins opposed in all of the Ti–Ti pairs at 3.21 Å, none at 3.24 Å, all at 3.28 Å and none at 4.96 Å)", "energy_meV_per_magnetic_atom": -16.7}, {"order": "spins opposed in all of the Ti–Ti pairs at 3.21 Å, all at 3.24 Å, none at 3.28 Å and none at 4.96 Å", "energy_meV_per_magnetic_atom": -16.7}, {"order": "spins opposed in all of the Ti–Ti pairs at 3.21 Å and none at 4.96 Å (0.5 μB on only half of the Ti)", "energy_meV_per_magnetic_atom": -7.6}, {"order": "spins opposed in half of the Ti–Ti pairs at 3.21 Å, all at 3.24 Å, half at 3.28 Å and all at 4.96 Å (0.2 to 0.5 μB on Ti)", "energy_meV_per_magnetic_atom": -6.6}, {"order": "no moments", "energy_meV_per_magnetic_atom": 0}]}, "structure": {"cell": {"a": 6.286, "c": 5.444}, "sites": [["Ti", "8m", 0.1396, 0.3417, 0], ["Ga", "2a", 0, 0, 0.25], ["Sb", "2c", 0.5, 0.5, 0.25]], "relaxed_in": "r²SCAN", "starting_structure": "a guess, made by putting other elements into a structure that a learned potential had relaxed, and scaling its cell"}, "ground_state": {"method": "r²SCAN", "program": "dft", "energy_above_hull_meV_per_atom": 192}, "notes_on_the_results": {"notes": ["By their coarse meshes of k-points, the list's energies can be several meV off.", "Spins are parallel out to 2.65 Å, and opposed in all of the Ti–Ti pairs at 3.24 Å and in none at 3.26 Å. Only some starts reach its moments, and DFT often gives such a metal moments that the real one lacks, so this one's may not be real.", "This is the lowest state found from 42 collinear starts. The list's distances and energies, per Ti, are from rougher runs with fewer k-points, on the structure relaxed from parallel spins. With the two compared states relaxed and with the full k-points, this state lies 18.5 meV per Ti below the state without moments. The list leaves out further states, from −5.0 up."]}}